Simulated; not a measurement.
{"formula": "Ba4PdTi2O10", "space_group": "Cmce", "property": "orbital make-up of the electronic states", "method": {"name": "r²SCAN, with Löwdin's projections of the states", "program": "our DFT code", "known_error": "In our tests on 61 crystals, our DFT code and VASP agreed within 0.05 eV on a centre and 1 point on a share nine times in ten, but another choice of orbitals often changes a share by 10 to 60% of itself, and typically moves a centre by 0.1 eV, or by 0.3 for an early metal's d and 0.7 for a metal's p."}, "notes": ["Our DFT code projects the states on free atoms' orbitals, made orthogonal by Löwdin's method, and our own script averages over energy, so counts and shares are approximate.", "A shell's centre is the mean energy of the middle 80% of its filled states, over all its element's atoms, and its marks are the means around their 10% and 90% points. Its count includes its share of the bonds, so a formally empty shell has one too.", "What a shell has below the lowest energy that is counted, as in the 2s bands of N, O and F, is left out, so its count can be short.", "Energies are from the valence-band top, and states are counted down to −12 eV, or −17 for Ba 5p. A shell may have gaps between its marks, so its centre is a mean and needn't be a level. Weight in a distant band can pull a mark far out, and the centre too.", "The shares of the highest filled and the lowest empty state are means over any states that are degenerate with them. Those within 0.3 eV can differ, since a flatter band nearby can outweigh that state.", "The rest of the states lies in shells that aren't named, such as most elements' outer s, or in no orbital, as between the atoms. Most metals' empty p shells aren't projected on, so their neighbours' counts and shares take in part of that weight.", "The empty d shell of Ba is projected on for the shares, and not for the counts.", "The d shell of Ba is wide enough to take in part of the neighbours' states, so its weight in the filled states can be too high.", "These states are calculated without spin–orbit coupling, which would split Ba 5p.", "The remaining notes are on the crystal's structure and ground state.", "In our tests on compounds of Rh, Ir, Pd, Pt or Au with oxygen or a halogen, the gap in r²SCAN was typically 30 to 50% narrower than HSE06's, which may itself be too wide."], "values": {"filled_shells": {"Ba 5p": {"electrons_per_atom": 5.9, "centre_eV": -10.9, "lower_mark_eV": -11.3, "upper_mark_eV": -9.8}, "Pd 4d": {"electrons_per_atom": 7.9, "centre_eV": -3.75, "lower_mark_eV": -5.2, "upper_mark_eV": -0.3}, "Ti 3d": {"electrons_per_atom": 2.0, "centre_eV": -3.1, "lower_mark_eV": -4.4, "upper_mark_eV": -1.7}, "O 2p": {"electrons_per_atom": 5.1, "centre_eV": -2.16, "lower_mark_eV": -4.4, "upper_mark_eV": -0.6}}, "shares_within_0.3_eV_of_the_valence_band_top_percent": {"O 2p": 68, "Pd 4d": 25, "Ba 5d": 3, "Ti 3d": 1, "the rest": 3}, "shares_within_0.3_eV_of_the_conduction_band_bottom_percent": {"O 2p": 43, "Pd 4d": 36, "Ti 3d": 7, "Ba 5d": 6, "the rest": 7}, "shares_of_the_highest_filled_state_percent": {"O 2p": 72, "Pd 4d": 21, "Ba 5d": 2, "Ti 3d": 1, "the rest": 4}, "shares_of_the_lowest_empty_state_percent": {"O 2p": 32, "Pd 4d": 32, "Ti 3d": 22, "Ba 5d": 9, "the rest": 6}}, "structure": {"cell": {"a": 5.783, "b": 13.387, "c": 13.096}, "sites": [["Ba", "8f", 0, 0.0313, 0.3599], ["Ba", "8f", 0, 0.2348, 0.1036], ["Pd", "4a", 0, 0, 0], ["Ti", "8f", 0, 0.1356, 0.845], ["O", "8e", 0.25, 0.3768, 0.25], ["O", "8f", 0, 0.0353, 0.1502], ["O", "8f", 0, 0.2312, 0.3539], ["O", "16g", 0.2253, 0.1079, 0.962]], "relaxed_in": "r²SCAN", "starting_structure": "a guess, made by putting other elements into another crystal's structure, and relaxing or resizing it with learned potentials"}, "ground_state": {"method": "r²SCAN", "program": "our DFT code", "energy_above_hull_meV_per_atom": 0, "magnetic_order": "none"}, "notes_on_the_results": {"notes": ["The highest energy at which Ba 5p holds most of the states is −10.42 eV, and the next band begins 5.00 eV above that."]}, "run_times": {"this_property": ["Our DFT code, r²SCAN single point with density of states, 2 runs (34 atoms, 75 k-points, 605-point k-mesh for the density of states): 91 to 96 s each on 16 vCPUs (AMD EPYC).", "Of these, the runs added for the analysis of the shells (methods run: r²SCAN) used 26 vCPU-minutes.", "Of these, the runs added for the analysis of the band edges (methods run: r²SCAN) used 24 vCPU-minutes.", "A calculation may also rest on runs that weren't added for it."]}}